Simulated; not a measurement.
{"reaction": "TaI5 + PH3 → Ta(PH2)I4 + HI", "what": "Protolysis in the gas: the PH2 of PH3 takes the place of I on Ta, and that leaves with its H.", "about": "One reaction of two uncharged molecules in the gas. The first is a precursor for atomic layer or chemical vapour deposition, a fragment of one or the product of its earlier exchanges, and the other a co-reactant, etchant, by-product or radical that it may meet. Such reactions run where doses overlap, and are only analogues of those on a surface. The reaction was listed by rule, so the same pair may react faster in another way, and its molecules may never have been made. Each is taken as a monomer, though some, such as BH3 and many of Al's, dimerise. Formulas show which atoms are joined, and no multiple bonds.", "method": {"program": "PySCF 2.15.1, in Gaussian basis sets with density fitting. Elements beyond Kr have scalar-relativistic core potentials, and lighter ones no relativity.", "search": "The learned potential OrbMol-v2 searched each molecule's shapes, conformers and spins. It sought the path from random guesses with the bonds half made, and by drawing the free molecules together, and followed each saddle down on both sides. Isomers of one complex are taken to interconvert freely.", "structures": "The lowest few forms of each molecule and the lowest path's saddles were relaxed in ωB97X-D3(BJ), in def2-TZVP with def2-SVP on C and H. So were that path's intermediates, and the reactants' complex and the deepest one where the potential binds them by over 34 kJ/mol, in one whole spin. That functional also gave the harmonic vibrations (by finite differences), the dipoles, the Mayer bond orders and the Hirshfeld charges, whose free atoms are spherical, spin-restricted Hartree–Fock ones.", "energies": "Single points on those structures in def2-TZVPD, with no counterpoise correction. ωB97M-V is the main method, and each molecule has the spin that is lowest in it. Open shells are unrestricted, and so is a singlet saddle, pair's complex or molecule with a partly filled d shell, where ωB97X-D3(BJ) finds that lower. Those states were tested for stability only in that functional, from which the others start. The d⁰ molecules of Cr, Ru and Os were tested too, unless a doubt says otherwise, but are taken as open shells only where all four functionals prefer that by 8 kJ/mol or more, since exact exchange favours it. Other singlet molecules are restricted and untested. r²SCAN has no exact exchange, and usually puts barriers too low. Spin–orbit coupling is left out, but for the levels of free O, OH and halogen atoms, which are from separate first-order PBE0 runs in our DFT code.", "CCSD(T)": "On restricted Hartree–Fock orbitals with a frozen core, in def2-TZVPP, plus MP2's change on going to def2-QZVPP. It isn't extrapolated to a complete basis. Transition metals' outer s and p shells, and the d shells of Ga to Br and In to I, are correlated in these valence bases with no counterpoise correction, which overbinds their saddles and complexes (by up to 26 kJ/mol, or 39%, in a few tests in MP2).", "thermal_terms": "Ideal gases at 1 bar, of rigid rotors with unscaled harmonic vibrations, each in one conformer. The entropy of modes under about 100 cm⁻¹ is damped by Grimme's formula. All the methods share these terms.", "rates": "Transition-state theory from the free reactants over each saddle, with Eckart's tunnelling. That is in series with their meeting, as hard spheres 5 Å across, and with the products' parting, by detailed balance with such a meeting (or for a single product, with its falling apart at kT/h). They're forward rates, in the limit of high pressure, with any complex in a steady state. An error of 10 kJ/mol changes one eightfold at 300 °C. The shared entropies' error can be tenfold too, and isn't in the spread."}, "known_errors": ["Against measurements on small molecules, ωB97M-V missed three of our five marks. Its reaction enthalpies are off by 7 kJ/mol on average (8%) in 27 cases with no transition metal, which passed, and by 20 (24%) in 14 with one, which missed. Its 16 rates of abstraction are off threefold on average, which passed. Its 12 other rates are off twentyfold, and their changes between like cases by 106%, which missed. The worst are its only two of transition metals: Ti(NMe2)4 with NH3 is ten million times too slow, for no known reason, and Fe(CO)4 with H2, which changes spin, 20,000 times too fast. Its 20 activation energies are off by 7 kJ/mol (42%), which missed. In that order CCSD(T), which lacks that Ti case, is off by 6%, 16%, elevenfold, eightfold and 21%. Four more cases have no calculated rate. Nearly all the rates are of silanes and germanes, and none is of Mo, W, Ru, Rh or Ir, nor of an exchange between centres, a silylation, an addition to an oxo or a transfer of O.", "In 47 random cases with a rate, most of them small, a separate search from other random starts gave one over ten times higher in 1 (2%), by 300,000 times, and over ten times lower in 2.", "DFT refines only the potential's lowest saddle for a stage, unless that fails. "], "molecules": {"TaI5": {"spin": "singlet", "reacting_bonds": ["Ta–I 2.61 Å, order 1.26"], "charges_e": ["Ta +0.34"], "dipole_D": 0.01, "symmetry_number": 6}, "PH3": {"spin": "singlet", "reacting_bonds": ["H–P 1.42 Å, order 0.98"], "dipole_D": 0.72, "symmetry_number": 3}, "Ta(PH2)I4": {"spin": "singlet", "reacting_bonds": ["Ta–P 2.44 Å, order 1.24"], "charges_e": ["Ta +0.31"], "dipole_D": 0.74, "symmetry_number": 1}, "HI": {"spin": "singlet", "reacting_bonds": ["H–I 1.61 Å, order 0.99"], "dipole_D": 0.51, "symmetry_number": 1}}, "reaction_enthalpy_at_298_K_kJ_mol": {"ωB97M-V": 63.2, "PW6B95-D3(BJ)": 67.7, "PBE0-D3(BJ)": 61.0, "r²SCAN-D4": 63.0, "CCSD(T)": 65.4, "range": "6.7 kJ/mol, 10% of their mean size", "signs": "agree"}, "of_which_zero_point_kJ_mol": -2.3, "reaction_entropy_at_298_K_J_mol_K": 6.1, "ωB97M-V_reaction_free_energy_at_1_bar_kJ_mol": {"100 °C": 60.7, "200 °C": 59.4, "300 °C": 58.0, "400 °C": 56.3}, "paths": [{"whole_spin": "singlet", "tries": 192, "path": "The lowest found. A lower one may exist.", "stages": [{"saddle_between": "the reactants' complex and the products' complex, by descents in DFT", "imaginary_mode_cm-1": "42i", "enthalpy_over_the_free_reactants_at_298_K_kJ_mol": {"ωB97M-V": 68.6, "PW6B95-D3(BJ)": 56.7, "PBE0-D3(BJ)": 52.2, "r²SCAN-D4": 62.3, "CCSD(T)": 63.3, "range": "16.4 kJ/mol, 27% of their mean size", "signs": "agree"}, "of_which_zero_point_kJ_mol": -0.8, "entropy_at_298_K_J_mol_K": -149.7, "parting": ["Ta–I 3.53 Å, order 0.29", "H–P 2.28 Å, order 0.07"], "forming": ["Ta–P 2.47 Å, order 1.18", "H–I 1.64 Å, order 0.82"], "charge_on_the_first_reactants_atoms_e": 0.03, "structure_Å": "Ta 0.00 0.00 0.00; I 0.16 -2.39 1.09; I 2.46 0.07 -0.91; I 0.25 1.44 2.13; I -0.17 -1.94 -2.94; I -0.98 1.82 -1.63; P -2.38 -0.65 -0.02; H -3.20 -0.24 -1.08; H -1.29 -1.52 -1.82; H -2.72 -2.02 0.06"}], "lowest_complexes_found": [{"what": "the reactants' complex", "enthalpy_over_the_free_reactants_at_298_K_kJ_mol": {"ωB97M-V": -72.3, "PW6B95-D3(BJ)": -79.4, "PBE0-D3(BJ)": -82.8, "r²SCAN-D4": -64.5, "range": "18.3 kJ/mol, 24% of their mean size", "signs": "agree"}, "entropy_at_298_K_J_mol_K": -152.9, "parting": ["Ta–I 2.68 Å, order 1.16", "H–P 1.40 Å, order 0.95"], "forming": ["Ta–P 2.62 Å, order 0.65", "H–I 3.26 Å, order 0.00"], "charge_on_the_first_reactants_atoms_e": -0.2}]}], "rates": {"°C": [100, 200, 300, 400], "log10_rate_constant_cm3_per_molecule_and_s": {"ωB97M-V": [-23.9, -21.7, -20.2, -19.1], "PW6B95-D3(BJ)": [-22.2, -20.4, -19.1, -18.2], "PBE0-D3(BJ)": [-21.6, -19.9, -18.7, -17.8], "r²SCAN-D4": [-23.0, -21.0, -19.6, -18.6], "CCSD(T)": [-23.1, -21.1, -19.7, -18.7], "range": [2.3, 1.8, 1.5, 1.3]}, "ωB97M-V_log10_chance_per_collision": [-14.5, -12.3, -10.9, -9.8], "ωB97M-V_limited_at_300_°C_by": "a saddle", "ωB97M-V_tunnelling_factor_at_the_highest_saddle": [1.0, 1.0, 1.0, 1.0]}, "run_times": ["search over shapes, conformers and spins, with the learned potential OrbMol-v2, 4 runs (2 to 8 atoms): 7 to 22 s each on 4 vCPUs (AMD EPYC, Intel Xeon).", "ωB97X-D3(BJ) relaxations and vibrations, and single points in four functionals, in PySCF, 2 runs (6 to 8 atoms): 934 to 1,069 s each on 8 vCPUs (AMD EPYC).", "ωB97X-D3(BJ) relaxations and vibrations, and single points in four functionals, in PySCF, 2 runs (2 to 4 atoms): 11 to 21 s each on 4 vCPUs (AMD EPYC).", "search for a reaction's path, with the learned potential OrbMol-v2, 2 runs (10 atoms): 120 to 326 s each on 16 vCPUs (AMD EPYC, Intel Xeon).", "ωB97X-D3(BJ) saddle search and vibrations, and single points in four functionals, in PySCF (10 atoms): 5,025 s on 16 vCPUs (AMD EPYC).", "ωB97X-D3(BJ) relaxation of a complex, its vibrations, and single points in four functionals, in PySCF (10 atoms): 2,045 s on 16 vCPUs (Intel Xeon).", "CCSD(T) in a triple-zeta basis, and MP2 in that and a quadruple-zeta one, in PySCF, 3 runs (6 to 10 atoms): 2,926 to 11,113 s each on 32 vCPUs (AMD EPYC).", "CCSD(T) in a triple-zeta basis, and MP2 in that and a quadruple-zeta one, in PySCF, 2 runs (2 to 4 atoms): 5 to 7 s each on 4 vCPUs (AMD EPYC)."]}